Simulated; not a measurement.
{"material": "Pm-3m Sr₃SnO(110) on Cmc2₁ Ge₂ON₂(110)", "family": "metals on semiconductors and insulators", "design": {"substrate": "Ge2ON2", "film": "Sr3SnO", "fit": 1}, "method": "One abrupt interface between two stoichiometric slabs in vacuum, at 0 K, with the film strained to the substrate. Indices are on the axes of each space group's standard setting. Each crystal was relaxed beforehand in r²SCAN+rVV10 in VASP. The learned potential PET-MAD ranked its faces and endings, and with D3 chose the arrangement, and but for magnetic metals and some other magnets set the film's thinning and inner displacements and each slab's far face, which DFT holds as they are. r²SCAN+rVV10 in our DFT code (PAW, 480 eV, dipole correction) relaxed up to 6 Å on each side of the interface, and the same atoms of each slab alone, for up to three pairs of endings. The values are those of the pair with the highest work of separation less the cost of its two cuts, which is the potential's less what the bare slabs gain in DFT. Band edges are those of the unstrained bulk crystals in HSE06, plus any spin–orbit shift from r²SCAN in VASP, lined up by the atoms' potentials in each slab's middle, and followed to the interface along any field there.", "check_against_measurements": {"summary": "The barriers were compared with published measurements on 249 pairs, whatever face was measured and with a pair's two barriers related by its measured gap, and were 0.45 eV off for electrons and 0.53 for holes (root mean square), with the largest misses on wide gaps. Their differences between two substrates under one metal beat predicting none, though for electrons only narrowly without the gaps of over 5 eV, but those between two metals on one substrate didn't: they were 0.44 eV off against 0.38, though 70% of those measured at 0.2 eV or more had the right sign. The works were compared with those of 62 pairs, mostly from liquid drops on ceramics or glass and then raised by 28% (the median by which the solid metals' calculated surface energies exceed their liquids' measured surface tensions), and were 0.76 J/m² too high on average, most of all on nitrides, SiC and diamond, and their differences were worse than predicting none (1.04 against 0.54 J/m²). The dipole is unchecked. Where two metals' barriers were calculated to differ by 0.65 eV or more, the measured difference was typically a third of that, so a ranking of metals is the calculation's, and may not hold in real contacts. The 25 electron barriers that were calculated at 0.6 eV or less, with 1.5 eV or more for holes, were 0.5 eV too low on average. About a fifth of the library was added after this comparison: most of its magnets, ordered alloys and semimetals, every crystal of over 24 atoms, and those with Pr, Nd or a noble gas. Eleven electron barriers with those metals, seven of them Cr's, were then 0.77 eV off, or 0.43 without Cr on BN, which was 2.2 eV too low. Three more were stopped unfinished.", "properties": {"electron barrier": {"bar": "missed, with an error in a change of substrate of 0.63 eV, against a bar of 0.40 and 1.31 for predicting no change", "least_change_taken_as_resolved": "0.65 eV"}, "hole barrier": {"bar": "missed, with an error in a change of substrate of 0.80 eV, against a bar of 0.40 and 1.71 for predicting no change", "least_change_taken_as_resolved": "0.8 eV"}}, "failed": {"a barrier's change between two metals on one substrate": "an error of 0.44 eV, against a bar of 0.40 and 0.38 for predicting no change", "work of separation": "an error in a change of 1.04 J/m², against a bar of 0.45 and 0.54 for predicting no change"}}, "known_limit": "Against measurements of liquid metals on crystals with a gap, this method's works of separation did worse than predicting no change. They are those of ideal, clean faces, and can be many times the measured ones, above all on diamond, SiC and nitrides.", "warnings": ["Nothing tests how far the two crystals would react in time, or whether this interface could be grown. Other faces, endings or oxygen contents can give very different values."], "caution": "Some of these results are doubtful; see the notes after them.", "substrate": {"formula": "Ge2ON2", "space_group": "Cmc2_1", "lattice_lengths_A": [9.301, 5.747, 5.109], "face": "(110)", "cells_in_the_ending": 1, "outer_planes_before_relaxing": "GeN, O at 0.4 Å, GeN at 1.4 Å, GeN at 1.9 Å", "on_the_relaxed_bare_face": "each element's outermost atom lies at a depth of 0.0 Å for N, 0.4 Å for Ge and 0.4 Å for O", "hse06_gap_eV": 4.46, "r2scan_rvv10_gap_without_spin_orbit_coupling_eV": 3.38, "spin_orbit_coupling_included": true, "bare_ionisation_energy_eV": 7.93, "bare_electron_affinity_eV": 3.47}, "film": {"formula": "Sr3SnO", "space_group": "Pm-3m", "lattice_lengths_A": [5.131, 5.131, 5.131], "face": "(110)", "cells_in_the_ending": 1, "outer_planes_before_relaxing": "Sr, SrSnO at 1.8 Å (the cut goes through a plane of Sr₂, and leaves it partly filled, with Sr)", "on_the_relaxed_bare_face": "each element's outermost atom lies at a depth of 0.0 Å for Sr, 1.4 Å for O and 1.6 Å for Sn", "note": "The lattice lengths are the unstrained crystal's, and the bare levels the strained film's.", "bare_work_function_eV": 1.89}, "fit": "3 cells of Sr₃SnO(110) on 4 of Ge₂ON₂(110), with [001] along [001], in 111.7 Å² and 220 atoms; the film is strained by +0.4% and −0.4% in the plane and +0.1% along its normal", "values": {"electron_barrier_eV": 1.38, "hole_barrier_eV": 3.08, "work_of_separation_J_per_m2": 2.29, "shortest_distance_across_A": 2.5, "interface_dipole_eV": -2.96}, "standard_errors": {"electron_barrier_eV": 0.14, "hole_barrier_eV": 0.14, "interface_dipole_eV": 0.14}, "definitions": {"electron_barrier_eV": "The substrate's conduction edge less the Fermi level.", "hole_barrier_eV": "The Fermi level less the substrate's valence edge.", "work_of_separation_J_per_m2": "The energy to part the interface into two relaxed slabs, with the film still strained.", "shortest_distance_across_A": "The shortest distance between an atom of the substrate and one of the film.", "interface_dipole_eV": "How far joining raises the film's levels against the substrate's, from where a common vacuum level puts them.", "standard_errors": "Rough allowances for tied endings, a field in a slab, charge in r²SCAN's bands or a semimetal's gap on the k-mesh. They aren't statistical, and leave out the method's own error."}, "search": ["the learned potential PET-MAD, with D3's dispersion, relaxed 32 placings, and has a work of separation of 2.23 J/m² for this one", "Ge₂ON₂ ends, before relaxing and in one cell of its face, in GeN, O at 0.4 Å, GeN at 1.4 Å, GeN at 1.9 Å", "Sr₃SnO ends, before relaxing and in one cell of its face, in Sr, SrSnO at 1.8 Å (the cut goes through a plane of Sr₂, and leaves it partly filled, with Sr)"], "other_endings": [], "bonding": "shortest distance across 2.50 Å (Sr–O, the film's atom first); contacts within 1.17 times their covalent radii and 0.7 Å of both atoms' shortest: Sr–O 7.2 per nm² at 2.50–2.94 Å, Sn–Ge 2.7 per nm² at 2.52–2.99 Å, Sr–N 8.1 per nm² at 2.52–3.09 Å, Sr–Ge 2.7 per nm² at 3.11–3.20 Å", "structure": {"cell_A": [[5.109, 0.0, 0.0], [0.0, 21.867, 0.0], [0.0, 0.0, 46.08]], "symbols": "N Ge O N Ge Ge N O Ge N N Ge O N Ge Ge N O Ge N N Ge O N Ge Ge N O Ge N N Ge O N Ge Ge N O Ge N N Ge O N Ge Ge N O Ge N N Ge O N Ge Ge N O Ge N N Ge O N Ge Ge N O Ge N N Ge O N Ge Ge N O Ge N N Ge O N Ge Ge N O Ge N N Ge O N Ge Ge N O Ge N N Ge O N Ge Ge N O Ge N N Ge O N Ge Ge N O Ge N N Ge O N Ge Ge N O Ge N N Ge O N Ge Ge N O Ge N N Ge O N Ge Ge N O Ge N N Ge O N Ge Ge N O Ge N Sr Sr Sn O Sr Sr Sr Sn O Sr Sr Sr Sn O Sr Sr Sr Sn O Sr Sr Sr Sn O Sr Sr Sr Sn O Sr Sr Sr Sn O Sr Sr Sr Sn O Sr Sr Sr Sn O Sr Sr Sr Sn O Sr Sr Sr Sn O Sr Sr Sr Sn O Sr", "substrate_atoms": 160, "positions_from_the_learned_potential_A": [[0.73, 2.43, 6.59], [2.36, 2.77, 7.02], [3.08, 4.34, 7.03], [3.35, 1.56, 7.87], [0.05, 1.74, 8.1], [2.57, 5.45, 8.34], [0.78, 0.11, 8.6], [0.38, 2.78, 9.51], [0.02, 4.46, 9.85], [3.33, 4.81, 9.87], [0.78, 4.81, 11.48], [2.57, 5.13, 11.51], [3.02, 1.32, 11.91], [3.33, 4.02, 12.75], [0.02, 4.19, 13.03], [2.57, 2.42, 13.21], [0.78, 2.59, 13.49], [0.46, 5.3, 14.32], [0.02, 1.48, 14.73], [3.33, 1.81, 14.76], [0.78, 1.79, 16.37], [2.57, 2.11, 16.39], [3.02, 3.77, 16.8], [3.33, 1.0, 17.64], [0.02, 1.17, 17.92], [2.57, 4.87, 18.1], [0.78, 5.04, 18.37], [0.46, 2.27, 19.21], [0.02, 3.93, 19.62], [3.32, 4.2, 19.62], [0.77, 4.32, 21.24], [2.56, 4.67, 21.2], [2.85, 0.61, 22.22], [3.3, 3.66, 22.54], [5.11, 3.88, 22.82], [2.55, 2.1, 23.16], [0.74, 2.31, 23.45], [0.28, 4.93, 24.22], [5.02, 1.99, 25.11], [3.27, 1.84, 24.8], [0.73, 7.9, 6.59], [2.36, 8.23, 7.02], [3.08, 9.81, 7.03], [3.35, 7.02, 7.87], [0.05, 7.2, 8.1], [2.57, 10.91, 8.34], [0.78, 5.57, 8.6], [0.38, 8.25, 9.51], [0.02, 9.93, 9.85], [3.33, 10.27, 9.87], [0.78, 10.28, 11.48], [2.57, 10.6, 11.51], [3.02, 6.79, 11.91], [3.33, 9.49, 12.75], [0.02, 9.66, 13.03], [2.57, 7.89, 13.21], [0.78, 8.06, 13.49], [0.46, 10.76, 14.32], [0.02, 6.95, 14.73], [3.33, 7.27, 14.76], [0.78, 7.26, 16.37], [2.57, 7.58, 16.39], [3.02, 9.23, 16.8], [3.33, 6.47, 17.64], [0.02, 6.64, 17.92], [2.57, 10.34, 18.1], [0.78, 10.5, 18.37], [0.46, 7.74, 19.21], [0.02, 9.4, 19.62], [3.34, 9.71, 19.62], [0.78, 9.83, 21.19], [2.57, 10.14, 21.2], [2.98, 6.35, 21.42], [3.31, 9.06, 22.49], [0.04, 9.07, 22.64], [2.6, 7.34, 22.83], [0.78, 7.49, 23.06], [0.49, 10.11, 24.02], [0.04, 6.82, 24.71], [3.33, 7.0, 24.43], [0.73, 13.36, 6.59], [2.36, 13.7, 7.02], [3.08, 15.27, 7.03], [3.35, 12.49, 7.87], [0.05, 12.67, 8.1], [2.57, 16.38, 8.34], [0.78, 11.04, 8.6], [0.38, 13.71, 9.51], [0.02, 15.4, 9.85], [3.33, 15.74, 9.87], [0.78, 15.74, 11.48], [2.57, 16.07, 11.51], [3.02, 12.25, 11.91], [3.33, 14.96, 12.75], [0.02, 15.13, 13.03], [2.57, 13.36, 13.21], [0.78, 13.52, 13.49], [0.46, 16.23, 14.32], [0.02, 12.42, 14.73], [3.33, 12.74, 14.76], [0.78, 12.72, 16.37], [2.57, 13.04, 16.39], [3.02, 14.7, 16.8], [3.33, 11.94, 17.64], [0.02, 12.11, 17.92], [2.57, 15.8, 18.1], [0.78, 15.97, 18.37], [0.46, 13.21, 19.21], [0.02, 14.86, 19.62], [3.33, 15.15, 19.65], [0.78, 15.09, 21.3], [2.58, 15.44, 21.29], [2.89, 11.83, 21.53], [3.32, 14.41, 22.67], [0.05, 14.48, 22.86], [2.61, 12.69, 23.05], [0.83, 12.94, 23.47], [0.36, 15.52, 24.33], [5.11, 11.74, 24.7], [3.33, 12.0, 24.53], [0.73, 18.83, 6.59], [2.36, 19.17, 7.02], [3.08, 20.74, 7.03], [3.35, 17.96, 7.87], [0.05, 18.14, 8.1], [2.57, 21.85, 8.34], [0.78, 16.51, 8.6], [0.38, 19.18, 9.51], [0.02, 20.86, 9.85], [3.33, 21.21, 9.87], [0.78, 21.21, 11.48], [2.57, 21.53, 11.51], [3.02, 17.72, 11.91], [3.33, 20.42, 12.75], [0.02, 20.59, 13.03], [2.57, 18.82, 13.21], [0.78, 18.99, 13.49], [0.46, 21.7, 14.32], [0.02, 17.88, 14.73], [3.33, 18.21, 14.76], [0.78, 18.19, 16.37], [2.57, 18.51, 16.39], [3.02, 20.17, 16.8], [3.33, 17.4, 17.64], [0.02, 17.57, 17.92], [2.57, 21.27, 18.1], [0.78, 21.44, 18.37], [0.46, 18.68, 19.21], [0.02, 20.33, 19.62], [3.34, 20.75, 19.7], [0.77, 20.59, 21.32], [2.56, 20.94, 21.35], [2.92, 17.13, 21.59], [3.33, 19.79, 22.58], [0.05, 19.91, 22.88], [2.61, 18.11, 23.03], [0.8, 18.29, 23.32], [0.26, 20.88, 24.38], [5.1, 17.39, 24.77], [3.32, 17.56, 24.56], [2.89, 4.91, 39.49], [0.34, 2.53, 38.16], [0.34, 6.21, 37.95], [2.89, 2.9, 38.08], [2.89, 8.02, 36.46], [2.89, 4.34, 36.08], [0.34, 6.35, 34.42], [0.33, 2.6, 34.44], [2.89, 6.3, 34.42], [2.89, 4.48, 32.62], [2.89, 8.12, 32.62], [0.39, 2.56, 30.85], [0.36, 6.27, 30.93], [2.92, 2.56, 30.87], [2.75, 7.8, 28.49], [3.13, 4.4, 29.0], [2.59, 4.77, 25.42], [0.57, 2.36, 27.49], [2.81, 5.89, 27.39], [2.68, 9.5, 25.07], [2.89, 12.2, 39.49], [0.34, 9.82, 38.16], [0.34, 13.5, 37.95], [2.89, 10.19, 38.08], [2.89, 15.3, 36.46], [2.89, 11.63, 36.08], [0.34, 13.64, 34.42], [0.33, 9.89, 34.44], [2.89, 13.59, 34.42], [2.89, 11.77, 32.62], [2.89, 15.41, 32.62], [0.3, 9.87, 30.73], [0.31, 13.63, 30.88], [2.85, 10.03, 30.86], [2.86, 15.4, 29.11], [2.8, 11.81, 28.92], [0.26, 13.69, 27.26], [0.21, 10.26, 27.26], [2.8, 13.82, 27.38], [2.73, 15.22, 25.28], [2.89, 19.49, 39.49], [0.34, 17.11, 38.16], [0.34, 20.78, 37.95], [2.89, 17.48, 38.08], [2.89, 0.73, 36.46], [2.89, 18.92, 36.08], [0.34, 20.93, 34.42], [0.33, 17.18, 34.44], [2.89, 20.88, 34.42], [2.89, 19.06, 32.62], [2.89, 0.83, 32.62], [0.33, 17.29, 30.82], [0.36, 20.8, 30.84], [2.88, 17.27, 30.86], [2.99, 0.64, 28.89], [2.89, 18.99, 28.83], [0.33, 20.61, 26.91], [0.36, 17.16, 27.4], [2.91, 20.77, 27.17], [2.81, 21.22, 24.75]], "relaxed_positions_A": [[0.73, 2.43, 6.59], [2.36, 2.77, 7.02], [3.08, 4.34, 7.03], [3.35, 1.56, 7.87], [0.05, 1.74, 8.1], [2.57, 5.45, 8.34], [0.78, 0.11, 8.6], [0.38, 2.78, 9.51], [0.02, 4.46, 9.85], [3.33, 4.81, 9.87], [0.78, 4.81, 11.48], [2.57, 5.13, 11.51], [3.02, 1.32, 11.91], [3.33, 4.02, 12.75], [0.02, 4.19, 13.03], [2.57, 2.42, 13.21], [0.78, 2.59, 13.49], [0.46, 5.3, 14.32], [0.02, 1.48, 14.73], [3.33, 1.81, 14.76], [0.78, 1.79, 16.37], [2.57, 2.11, 16.39], [3.02, 3.77, 16.8], [3.33, 1.0, 17.64], [0.02, 1.17, 17.92], [2.57, 4.87, 18.1], [0.78, 5.04, 18.37], [0.46, 2.27, 19.21], [0.02, 3.93, 19.62], [3.32, 4.2, 19.62], [0.78, 4.3, 21.24], [2.56, 4.66, 21.21], [2.88, 0.6, 22.2], [3.31, 3.65, 22.54], [5.12, 3.85, 22.83], [2.56, 2.08, 23.18], [0.75, 2.28, 23.46], [0.31, 4.92, 24.2], [5.04, 1.96, 25.13], [3.28, 1.81, 24.81], [0.73, 7.9, 6.59], [2.36, 8.23, 7.02], [3.08, 9.81, 7.03], [3.35, 7.02, 7.87], [0.05, 7.2, 8.1], [2.57, 10.91, 8.34], [0.78, 5.57, 8.6], [0.38, 8.25, 9.51], [0.02, 9.93, 9.85], [3.33, 10.27, 9.87], [0.78, 10.28, 11.48], [2.57, 10.6, 11.51], [3.02, 6.79, 11.91], [3.33, 9.49, 12.75], [0.02, 9.66, 13.03], [2.57, 7.89, 13.21], [0.78, 8.06, 13.49], [0.46, 10.76, 14.32], [0.02, 6.95, 14.73], [3.33, 7.27, 14.76], [0.78, 7.26, 16.37], [2.57, 7.58, 16.39], [3.02, 9.23, 16.8], [3.33, 6.47, 17.64], [0.02, 6.64, 17.92], [2.57, 10.34, 18.1], [0.78, 10.5, 18.37], [0.46, 7.74, 19.21], [0.02, 9.4, 19.62], [3.34, 9.71, 19.62], [0.78, 9.82, 21.19], [2.57, 10.13, 21.21], [2.99, 6.34, 21.44], [3.32, 9.06, 22.5], [0.04, 9.06, 22.66], [2.61, 7.33, 22.86], [0.8, 7.5, 23.09], [0.48, 10.11, 24.04], [0.06, 6.8, 24.77], [3.35, 7.01, 24.46], [0.73, 13.36, 6.59], [2.36, 13.7, 7.02], [3.08, 15.27, 7.03], [3.35, 12.49, 7.87], [0.05, 12.67, 8.1], [2.57, 16.38, 8.34], [0.78, 11.04, 8.6], [0.38, 13.71, 9.51], [0.02, 15.4, 9.85], [3.33, 15.74, 9.87], [0.78, 15.74, 11.48], [2.57, 16.07, 11.51], [3.02, 12.25, 11.91], [3.33, 14.96, 12.75], [0.02, 15.13, 13.03], [2.57, 13.36, 13.21], [0.78, 13.52, 13.49], [0.46, 16.23, 14.32], [0.02, 12.42, 14.73], [3.33, 12.74, 14.76], [0.78, 12.72, 16.37], [2.57, 13.04, 16.39], [3.02, 14.7, 16.8], [3.33, 11.94, 17.64], [0.02, 12.11, 17.92], [2.57, 15.8, 18.1], [0.78, 15.97, 18.37], [0.46, 13.21, 19.21], [0.02, 14.86, 19.62], [3.33, 15.14, 19.64], [0.78, 15.1, 21.29], [2.58, 15.44, 21.29], [2.89, 11.83, 21.51], [3.31, 14.41, 22.66], [0.04, 14.48, 22.85], [2.61, 12.69, 23.03], [0.82, 12.93, 23.45], [0.37, 15.52, 24.3], [5.1, 11.75, 24.71], [3.32, 12.02, 24.53], [0.73, 18.83, 6.59], [2.36, 19.17, 7.02], [3.08, 20.74, 7.03], [3.35, 17.96, 7.87], [0.05, 18.14, 8.1], [2.57, 21.85, 8.34], [0.78, 16.51, 8.6], [0.38, 19.18, 9.51], [0.02, 20.86, 9.85], [3.33, 21.21, 9.87], [0.78, 21.21, 11.48], [2.57, 21.53, 11.51], [3.02, 17.72, 11.91], [3.33, 20.42, 12.75], [0.02, 20.59, 13.03], [2.57, 18.82, 13.21], [0.78, 18.99, 13.49], [0.46, 21.7, 14.32], [0.02, 17.88, 14.73], [3.33, 18.21, 14.76], [0.78, 18.19, 16.37], [2.57, 18.51, 16.39], [3.02, 20.17, 16.8], [3.33, 17.4, 17.64], [0.02, 17.57, 17.92], [2.57, 21.27, 18.1], [0.78, 21.44, 18.37], [0.46, 18.68, 19.21], [0.02, 20.33, 19.62], [3.34, 20.75, 19.69], [0.77, 20.59, 21.31], [2.56, 20.94, 21.35], [2.93, 17.13, 21.56], [3.33, 19.77, 22.57], [0.05, 19.88, 22.87], [2.6, 18.09, 23.01], [0.79, 18.26, 23.28], [0.27, 20.82, 24.38], [5.1, 17.37, 24.76], [3.31, 17.53, 24.55], [2.89, 4.87, 39.46], [0.34, 2.49, 38.13], [0.34, 6.17, 37.92], [2.89, 2.87, 38.05], [2.89, 7.98, 36.44], [2.89, 4.31, 36.05], [0.34, 6.31, 34.39], [0.34, 2.56, 34.41], [2.89, 6.26, 34.39], [2.89, 4.44, 32.59], [2.89, 8.09, 32.59], [0.38, 2.52, 30.84], [0.36, 6.26, 30.9], [2.92, 2.54, 30.89], [2.74, 7.79, 28.43], [3.08, 4.38, 29.01], [2.6, 4.75, 25.43], [0.52, 2.44, 27.54], [2.86, 5.86, 27.41], [2.67, 9.52, 25.08], [2.89, 12.16, 39.46], [0.34, 9.78, 38.13], [0.34, 13.46, 37.92], [2.89, 10.16, 38.05], [2.89, 15.27, 36.44], [2.89, 11.6, 36.05], [0.34, 13.6, 34.39], [0.34, 9.85, 34.41], [2.89, 13.55, 34.39], [2.89, 11.73, 32.59], [2.89, 15.38, 32.59], [0.3, 9.84, 30.73], [0.31, 13.61, 30.85], [2.86, 10.01, 30.85], [2.87, 15.4, 29.07], [2.81, 11.8, 28.93], [0.26, 13.65, 27.27], [0.22, 10.29, 27.31], [2.81, 13.78, 27.41], [2.72, 15.19, 25.28], [2.89, 19.45, 39.46], [0.34, 17.07, 38.13], [0.34, 20.75, 37.92], [2.89, 17.45, 38.05], [2.89, 0.69, 36.44], [2.89, 18.89, 36.05], [0.34, 20.89, 34.39], [0.34, 17.14, 34.41], [2.89, 20.84, 34.39], [2.89, 19.02, 32.59], [2.89, 0.8, 32.59], [0.33, 17.29, 30.8], [0.35, 20.79, 30.81], [2.89, 17.24, 30.85], [2.97, 0.65, 28.85], [2.9, 18.97, 28.8], [0.33, 20.6, 26.92], [0.38, 17.12, 27.4], [2.92, 20.75, 27.18], [2.83, 21.2, 24.75]], "largest_force_eV_per_A": 0.054}, "notes_on_the_results": {"warnings": ["Sr₃SnO has few states at its Fermi level, which its faces, strain or doping can therefore move, and it's calculated without spin–orbit coupling. On this k-mesh its slab shows a gap of 0.28 eV, within which that level is unsure, and the standard errors allow half of it.", "The joined cell has rearranged, moving an atom of Ge in Ge₂ON₂ by 1.2 Å and an atom of Sr in Sr₃SnO by 3.2 Å, and another search could end elsewhere.", "The crystals have begun to react or mix, and the values include that. These atoms have lost at least half of their shortest bonds to their own crystal, and are bonded to the other: 1 O of Ge₂ON₂ (from Ge to Sr), 1 Sr of Sr₃SnO (from O to N) and 1 Sr of Sr₃SnO (from O to O)."]}, "run_times": ["structure search with the learned potential PET-MAD and D3 (220 atoms): 993 s on 16 vCPUs (AMD EPYC).", "r²SCAN+rVV10 potentials and edges of a bulk crystal in our DFT code (10 atoms): 5 s on 16 vCPUs (AMD EPYC).", "HSE06 band edges of a bulk crystal in our DFT code (10 atoms): 33 s on 16 vCPUs (AMD EPYC).", "r²SCAN+rVV10 relaxation of a slab in our DFT code, 2 runs (160 to 220 atoms): 270 to 1,398 s each on 16 vCPUs (AMD EPYC).", "r²SCAN+rVV10 single point of a slab in our DFT code, 2 runs (160 to 220 atoms): 163 to 609 s each on 60 vCPUs (Intel Xeon).", "r²SCAN+rVV10 relaxation of a slab in our DFT code (60 atoms): 198 s on 16 vCPUs (AMD EPYC).", "r²SCAN+rVV10 single point of a slab in our DFT code (60 atoms): 312 s on 16 vCPUs (AMD EPYC)."]}